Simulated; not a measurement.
{"material": "I4₁/amd Mo₂N(001) on Fm-3m LaAs(100)", "family": "metals on semiconductors and insulators", "design": {"substrate": "LaAs", "film": "Mo2N", "fit": 1}, "method": "Our DFT code. r²SCAN+rVV10 with PAW at 480 eV and a dipole correction, on two stoichiometric slabs that meet at one interface, in vacuum. A metal's slab is about 12 Å thick, and another's about 18 to 22 Å, or less in the densest crystals. The learned potential PET-MAD, with D3, thins the strained film, relaxes each slab's far face, and searches the placings of a few stored endings. It moves a magnetic metal, and some other magnets, only as a whole, and those thin as a usual metal does. For up to three pairs of endings, DFT then relaxes up to 6 Å on each side of the interface, with the rest of the film rigid, and the same atoms of each slab alone. The values are those of the pair with the highest work of separation less the cost of its two cuts, which is the potential's less what the bare slabs gain in DFT. Band edges are the unstrained bulk crystals' in HSE06, plus spin–orbit shifts from r²SCAN in VASP where an element is as heavy as Cu (in a magnet, only with Se, Br, Te or I). They are lined up by the atoms' potentials in each slab's middle, and followed to the interface along any field there. Where a metal's carriers enter r²SCAN's own bands, they are read just behind the relaxed atoms. The crystals were relaxed once beforehand in VASP's r²SCAN+rVV10, and PET-MAD ranked their faces.", "check_against_measurements": {"summary": "The barriers were compared with published measurements on 249 pairs, whatever face was measured and with a pair's two barriers related by its measured gap, and were 0.45 eV off for electrons and 0.53 for holes (root mean square), with the largest misses on wide gaps. Their differences between two substrates under one metal beat predicting none, though for electrons only narrowly without the gaps of over 5 eV, but those between two metals on one substrate didn't: they were 0.44 eV off against 0.38, though 70% of those measured at 0.2 eV or more had the right sign. The works were compared with those of 62 pairs, mostly from liquid drops on ceramics or glass and then raised by 28% (the median by which the solid metals' calculated surface energies exceed their liquids' measured surface tensions), and were 0.76 J/m² too high on average, most of all on nitrides, SiC and diamond, and their differences were worse than predicting none (1.04 against 0.54 J/m²). The dipole is unchecked. Where two metals' barriers were calculated to differ by 0.65 eV or more, the measured difference was typically a third of that, so a ranking of metals is the calculation's, and may not hold in real contacts. The 25 electron barriers that were calculated at 0.6 eV or less, with 1.5 eV or more for holes, were 0.5 eV too low on average. About a fifth of the library was added after this comparison: most of its magnets, ordered alloys and semimetals, every crystal of over 24 atoms, and those with Pr, Nd or a noble gas. Eleven electron barriers with those metals, seven of them Cr's, were then 0.77 eV off, or 0.43 without Cr on BN, which was 2.2 eV too low. Three more were stopped unfinished.", "properties": {"electron barrier": {"bar": "missed, with an error in a change of substrate of 0.63 eV, against a bar of 0.40 and 1.31 for predicting no change", "least_change_taken_as_resolved": "0.65 eV"}, "hole barrier": {"bar": "missed, with an error in a change of substrate of 0.80 eV, against a bar of 0.40 and 1.71 for predicting no change", "least_change_taken_as_resolved": "0.8 eV"}}, "failed": {"a barrier's change between two metals on one substrate": "an error of 0.44 eV, against a bar of 0.40 and 0.38 for predicting no change", "work of separation": "an error in a change of 1.04 J/m², against a bar of 0.45 and 0.54 for predicting no change"}}, "known_limit": "Against measurements of liquid metals on crystals with a gap, this method's works of separation did worse than predicting no change. They are those of ideal, clean faces, and can be many times the measured ones, above all on diamond, SiC and nitrides. Our DFT code often warns that a k-mesh, which is shifted off Γ, lacks the crystal's symmetry. For 107 bulk crystals with that warning, the HSE06 gaps were within 0.1 eV of VASP's. Its effect on the slabs is untested.", "no_result": "LaAs has no gap in HSE06 with spin–orbit coupling.", "run_times": ["structure search with the learned potential PET-MAD and D3 (34 atoms): 95 s on 16 vCPUs (AMD EPYC).", "r²SCAN+rVV10 potentials and edges of a bulk crystal in our DFT code (2 atoms): 5 s on 16 vCPUs (AMD EPYC).", "HSE06 band edges of a bulk crystal in our DFT code (2 atoms): 5 s on 16 vCPUs (AMD EPYC)."]}